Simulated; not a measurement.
{"film": "amorphous In–Ga–Zn oxide (In:Ga:Zn = 2:3:1)", "defect": "an oxygen vacancy", "series": "Oxygen vacancies in amorphous In–Ga–Zn oxide (In:Ga:Zn = 2:3:1), from site to site", "method": "Plane-wave PAW DFT in our DFT code, at the one k-point (¼, ¼, ¼) and at the film's own fixed lattice. r²SCAN found the structures, with the middle of a smooth cutoff at 330 eV in the searches and then at 540 eV. HSE06, DD-PBE0 and HISS are single points at those structures, at 510 eV. DD-PBE0 has 1/ε∞ = 0.282 of exact exchange, by the film's calculated ε∞, and HISS is a double range-separated hybrid. An even number of electrons was relaxed without spin, and then tested for a lower magnetic state in r²SCAN, but in the hybrids only at saddles with a narrow gap. \"HSE06, relaxed\" is no single point, but has each structure converged again in HSE06. At each charge DFT relaxed starting structures about the site, and for a full shell that stayed there a learned potential proposed more. The lowest form at the site was taken, which needn't be the lowest in the cell. Where hops were searched, it then settled, step by step, into any lower minimum that it reaches with its electrons kept, either over less than 0.2 eV or, if that minimum is no hop away, by a way no higher than its lowest hop. Values are for the settled form unless they say otherwise. A vacancy lies at that O site of the perfect film which is left over when all O are matched to those by the least movement, so it can move while trapped electrons stay on some of the same metals. An ionised one often settles at another site, and its main level then includes that move. Annealing, which wasn't done, would let an ionised one find lower sites and the glass close up further about it, and so raise its levels. A hop moves an O or H by over 1.5 Å to another site, or changes what an H is bonded to. It keeps any trapped electrons at every minimum and saddle on its way, and in r²SCAN has a barrier back of at least 0.15 eV. Its barrier is r²SCAN's highest saddle over the start, with no zero-point energy or correction for images. Where it has several, those within 0.1 eV of that one were tested too, and some lower ones, as where its prefactor is large. Its rate adds the waiting time over any of them that lengthens the wait by a quarter or more in some method. An untested one may still be the slowest. A rate is along that one way, and counts no time in any minimum but the start. A hop's end may fall further. A single hop may be undone, so these aren't the activation energies of diffusion. Climbing-image nudged elastic bands (NEBs) ran towards the likeliest neighbouring minima. A saddle was sought at each hump, and any that converged was relaxed down both sides, until saddles, or NEBs with no hump, joined the two ends, or a few rounds had run. The lowest hops found are given, with each sort of end in turn. Rates are from harmonic transition-state theory with quantum modes and no thermal expansion, times Skodje and Truhlar's tunnelling factor for a parabolic barrier. A prefactor is one saddle's rate divided by exp(−barrier/kT), so it includes the zero-point energy, which the barrier leaves out. Every method's rate has r²SCAN's prefactor, in which any other mode within 15 cm⁻¹ of zero counts as 15. The modes are the whole cell's, at the lower cutoff. Structures and charges are r²SCAN's. In, Ga and Zn count as bonded to O within 2.65, 2.35 and 2.5 Å, and to H within 2.45, 2.2 and 2.25. A bond to O is broken or made if it passes that by 0.15 Å on both sides. Coordinates are in Å from the O, the vacant site, the H or the middle of two H.", "film's_making": "The film is modelled by 8 cubic, periodic and stoichiometric cells of 174 atoms, with no surface and no hydrogen of their own. A learned potential cooled each from a melt, at 10 K/ps from 1,900 to 700 K, at no pressure. r²SCAN relaxed the cells to zero pressure, though a cube keeps a shear stress of about 1 GPa, and aged them: it put a vacancy (neutral, and +2) or a proton at each O, or a hydride beside each metal atom, relaxed, undid that and relaxed again, and kept any form that was over 0.04 eV lower with no O–O or metal–metal bond. A wider search can still find lower ones. A sputtered or ALD film isn't made so, and its structure may differ.", "known_errors": "At 34 sites r²SCAN's search was repeated with twice the effort and another seed. Of their 50 lowest barriers, 37 stayed within 0.05 eV. The rest moved by a median of 24%, and three several-fold, mostly as the defect began in another form. At the full cutoff and with opposite finite differences, 12 hops' r²SCAN prefactors moved by 0.08 of a decade (root mean square; 20%), but the harmonic approximation itself wasn't tested. Converged again in cells eight times as large, in r²SCAN at the lower cutoff, 61 barriers moved by 0.10 eV (root mean square; 12% of their mean), and most where the defect rearranges the film widely. Nine more had saddles whose filled level lay over r²SCAN's conduction edge or within 0.3 eV of it, and at least four of those ionised. Even with their electrons kept at the defect, the nine fell by 25% on average (17% in HSE06 at those structures), and two by over 75%. At the same structures, 31 r²SCAN barriers differed in VASP by 0.05 eV (root mean square; 6%). Against the RPA at the same structures, 36 barriers of defects with H were on average 12% lower in r²SCAN, and 7 to 8% in HSE06 and DD-PBE0, while HISS's scattered by 12%. For 24 of bare vacancies, the root mean square difference was 5% in HSE06 and DD-PBE0, 10% in r²SCAN and 14% in HISS. ", "lab_check": "We found no measured barrier or rate that is known to be this defect's, so these values are unchecked. Models of films' anneals and transistors' drift that were built on like calculations have missed their tests against measurements.", "cell": {"atoms": "In24 Ga36 Zn12 O102", "side_Å": 13.03, "film's_density_g/cm³": 5.81}, "site": "cell 1, site 167 (InGa2Zn), an O that was chosen at random, apart from its cell's others", "charges": [{"charge": "+2", "start": {"vacant_O_site_in_the_perfect_film": {"its_metals_(and_how_many_O_each_has)": "Ga at 1.92 Å (5 O), Ga at 1.94 Å (5 O), Zn at 2.03 Å (4 O), In at 2.43 Å (6 O)", "Bader_charge_e": -1.31, "electron's_potential_energy_over_the_mean_at_O_eV": -0.08}}, "search": "12 relaxations at neighbouring places, 17 NEBs and 21 saddles, after pooling with another search in this cell", "hops": [{"hop": "the vacancy moves", "saddles_on_the_way": 5, "at_the_highest": "a rearrangement on the way", "film's_change": {"furthest_move": "O by 1.56 Å", "move_over_0.5_Å": "8 O, 2 Ga, 1 Zn and 1 In", "bonds_broken": "3 In–O, 2 Ga–O and 3 Zn–O", "bonds_made": "2 In–O, 5 Ga–O and 2 Zn–O"}, "saddle": {"its_unstable_mode_moves_most": "Ga", "moving_O's_metals": "Ga at 2.06 Å (5 O), In at 2.10 Å (5 O), In at 2.24 Å (5 O)", "atoms_within_3.5_Å_of_the_moving_O_xyz": "O 0.00 0.00 0.00; Ga -0.23 1.98 0.49; In -1.89 -0.64 -0.65; In 0.97 0.45 -1.97; Ga 0.55 -2.03 1.24; O -0.21 1.21 2.30; O 1.11 2.29 -0.81; O 0.02 -2.79 -0.31; O -1.10 0.09 -2.60; Ga 1.58 0.65 2.28; O 2.08 -1.09 1.77; O -1.95 2.34 -0.16; O -2.37 -2.08 0.96", "imaginary_wavenumber_cm⁻¹": 132}, "end": {"metals_about_the_emptied_site": "InGa3"}, "end_over_the_start_eV": {"r²SCAN": 0.11, "HSE06": 0.07, "DD-PBE0": 0.06, "HISS": 0.09, "HSE06, relaxed": 0.06}, "barrier_eV": {"r²SCAN": 0.39, "HSE06": 0.38, "DD-PBE0": 0.39, "HISS": 0.45, "HSE06, relaxed": 0.38}, "barrier's_range_across_methods": {"eV": 0.07, "percent_of_their_mean": 19}, "repeats": [{"method": "Exact exchange with RPA correlation in our DFT code, on r²SCAN's orbitals, with a screening cutoff of 200 eV and at the same k-point and structures. The program warns of so coarse a mesh, but in one InGaZnO₄ cell a 2×2×2 one moved a level and two barriers by under 0.01 eV (about 1% of a barrier).", "barrier_eV": 0.36}], "zero-point_change_eV": 0.0, "rates": {"100 °C": {"prefactor_THz": 6.2, "log10_of_the_rate_per_second": {"r²SCAN": 7.5, "HSE06": 7.6, "DD-PBE0": 7.5, "HISS": 6.7, "HSE06, relaxed": 7.7}, "range_in_decades": 1.0}, "250 °C": {"prefactor_THz": 6.5, "log10_of_the_rate_per_second": {"r²SCAN": 9.0, "HSE06": 9.1, "DD-PBE0": 9.1, "HISS": 8.5, "HSE06, relaxed": 9.2}, "range_in_decades": 0.7}, "400 °C": {"prefactor_THz": 6.7, "log10_of_the_rate_per_second": {"r²SCAN": 9.9, "HSE06": 10.0, "DD-PBE0": 9.9, "HISS": 9.5, "HSE06, relaxed": 10.0}, "range_in_decades": 0.6}}}, {"hop": "the vacancy moves", "saddles_on_the_way": 4, "at_the_highest": "a rearrangement on the way", "film's_change": {"furthest_move": "O by 1.66 Å", "move_over_0.5_Å": "5 O, 1 Ga, 1 Zn and 1 In", "bonds_broken": "1 In–O, 2 Ga–O and 2 Zn–O", "bonds_made": "1 In–O, 4 Ga–O and 1 Zn–O"}, "saddle": {"its_unstable_mode_moves_most": "Ga", "moving_O's_metals": "Ga at 1.84 Å (4 O), Ga at 1.91 Å (6 O), Zn at 2.05 Å (5 O)", "atoms_within_3.5_Å_of_the_moving_O_xyz": "O 0.00 0.00 0.00; Ga 1.43 -0.93 -0.69; Ga -1.74 -0.36 -0.70; Zn -0.34 1.84 0.82; Ga -0.42 -0.71 2.25; O -1.93 -1.02 1.32; O -2.21 1.54 -0.11; O 0.36 0.86 2.57; O 2.69 -0.57 0.67; O -1.44 0.59 -2.45; O -1.19 -1.97 -1.80; O 2.04 0.08 -2.13; O 1.62 2.49 0.44; In 1.48 2.12 -1.70; O 1.24 -2.73 -0.86; O 0.72 -2.12 2.38; Ga -1.83 2.26 -1.89", "imaginary_wavenumber_cm⁻¹": 120}, "end": {"metals_about_the_emptied_site": "Ga2Zn"}, "end_over_the_start_eV": {"r²SCAN": 0.18, "HSE06": 0.08, "DD-PBE0": 0.04, "HISS": -0.06, "HSE06, relaxed": 0.07}, "barrier_eV": {"r²SCAN": 0.62, "HSE06": 0.59, "DD-PBE0": 0.59, "HISS": 0.59, "HSE06, relaxed": 0.59}, "barrier's_range_across_methods": {"eV": 0.04, "percent_of_their_mean": 6}, "zero-point_change_eV": 0.01, "rates": {"100 °C": {"prefactor_THz": 11.0, "log10_of_the_rate_per_second": {"r²SCAN": 4.6, "HSE06": 5.0, "DD-PBE0": 5.0, "HISS": 5.1, "HSE06, relaxed": 5.1}, "range_in_decades": 0.5}, "250 °C": {"prefactor_THz": 13.0, "log10_of_the_rate_per_second": {"r²SCAN": 7.1, "HSE06": 7.4, "DD-PBE0": 7.4, "HISS": 7.4, "HSE06, relaxed": 7.5}, "range_in_decades": 0.4}, "400 °C": {"prefactor_THz": 14.0, "log10_of_the_rate_per_second": {"r²SCAN": 8.5, "HSE06": 8.7, "DD-PBE0": 8.7, "HISS": 8.7, "HSE06, relaxed": 8.8}, "range_in_decades": 0.3}}}, {"hop": "the vacancy moves", "saddles_on_the_way": 1, "film's_change": {"furthest_move": "O by 1.92 Å", "move_over_0.5_Å": "7 O, 1 Zn, 2 Ga and 1 In", "bonds_broken": "1 In–O, 3 Ga–O and 2 Zn–O", "bonds_made": "2 In–O, 2 Ga–O and 2 Zn–O"}, "saddle": {"its_unstable_mode_moves_most": "O", "moving_O's_metals": "Zn at 1.86 Å (4 O), In at 2.06 Å (5 O)", "atoms_within_3.5_Å_of_the_moving_O_xyz": "O 0.00 0.00 0.00; Zn 0.66 -1.02 1.41; In 0.78 1.72 -0.84; Ga -2.59 -0.36 0.18; Ga -0.56 -0.63 -2.52; O -1.98 -1.05 -1.43; O 2.00 1.96 0.96; O -2.34 0.68 1.72; O 0.34 0.92 -2.83; O -0.85 2.92 -0.28; Ga -1.75 2.43 1.29; O 1.02 0.08 3.15; O -0.55 -2.15 2.52; Ga 1.10 1.87 2.59; O 0.65 -2.03 -2.75; O 2.56 -1.80 1.55", "imaginary_wavenumber_cm⁻¹": 105}, "end": {"metals_about_the_emptied_site": "InGaZn"}, "end_over_the_start_eV": {"r²SCAN": 1.13, "HSE06": 1.22, "DD-PBE0": 1.25, "HISS": 1.33, "HSE06, relaxed": 1.21}, "barrier_eV": {"r²SCAN": 1.32, "HSE06": 1.42, "DD-PBE0": 1.46, "HISS": 1.56, "HSE06, relaxed": 1.42}, "barrier's_range_across_methods": {"eV": 0.25, "percent_of_their_mean": 17}, "zero-point_change_eV": -0.03, "rates": {"100 °C": {"prefactor_THz": 24.0, "log10_of_the_rate_per_second": {"r²SCAN": -4.4, "HSE06": -5.8, "DD-PBE0": -6.3, "HISS": -7.8, "HSE06, relaxed": -5.7}, "range_in_decades": 3.3}, "250 °C": {"prefactor_THz": 22.0, "log10_of_the_rate_per_second": {"r²SCAN": 0.6, "HSE06": -0.4, "DD-PBE0": -0.7, "HISS": -1.7, "HSE06, relaxed": -0.3}, "range_in_decades": 2.4}, "400 °C": {"prefactor_THz": 22.0, "log10_of_the_rate_per_second": {"r²SCAN": 3.5, "HSE06": 2.7, "DD-PBE0": 2.4, "HISS": 1.6, "HSE06, relaxed": 2.7}, "range_in_decades": 1.8}}}, {"hop": "the vacancy moves", "saddles_on_the_way": 2, "film's_change": {"furthest_move": "O by 2.40 Å", "move_over_0.5_Å": "7 O, 1 Zn, 3 Ga and 1 In", "bonds_broken": "2 In–O, 2 Ga–O and 2 Zn–O", "bonds_made": "3 In–O, 3 Ga–O and 2 Zn–O"}, "saddle": {"its_unstable_mode_moves_most": "O", "moving_O's_metals": "Ga at 1.83 Å (5 O), In at 2.08 Å (6 O)", "atoms_within_3.5_Å_of_the_moving_O_xyz": "O 0.00 0.00 0.00; Ga -0.65 0.10 1.71; In -0.52 -0.29 -1.99; Zn -0.16 -2.59 0.16; O -0.06 -1.83 1.99; O 0.37 -2.22 -1.63; O -1.87 1.62 1.32; Ga 2.22 1.32 -1.19; O -2.03 1.23 -1.66; O 0.48 1.08 2.74; O 1.19 0.77 -2.68; Ga -2.90 0.93 -0.04; O 3.01 1.51 0.60", "imaginary_wavenumber_cm⁻¹": 129}, "end": {"metals_about_the_emptied_site": "InGa2"}, "end_over_the_start_eV": {"r²SCAN": 1.03, "HSE06": 1.05, "DD-PBE0": 1.04, "HISS": 1.04, "HSE06, relaxed": 1.04}, "barrier_eV": {"r²SCAN": 1.93, "HSE06": 2.02, "DD-PBE0": 2.04, "HISS": 2.1, "HSE06, relaxed": 2.0}, "barrier's_range_across_methods": {"eV": 0.17, "percent_of_their_mean": 8}, "zero-point_change_eV": 0.0, "rates": {"100 °C": {"prefactor_THz": 8.9, "log10_of_the_rate_per_second": {"r²SCAN": -13.2, "HSE06": -14.3, "DD-PBE0": -14.5, "HISS": -15.4, "HSE06, relaxed": -14.1}, "range_in_decades": 2.3}, "250 °C": {"prefactor_THz": 9.3, "log10_of_the_rate_per_second": {"r²SCAN": -5.7, "HSE06": -6.4, "DD-PBE0": -6.6, "HISS": -7.3, "HSE06, relaxed": -6.3}, "range_in_decades": 1.6}, "400 °C": {"prefactor_THz": 9.6, "log10_of_the_rate_per_second": {"r²SCAN": -1.5, "HSE06": -2.1, "DD-PBE0": -2.3, "HISS": -2.8, "HSE06, relaxed": -2.0}, "range_in_decades": 1.3}}}]}, {"charge": "0", "start": {"vacant_O_site_in_the_perfect_film,_which_isn't_the_chosen_one": {"its_metals_(and_how_many_O_each_has)": "Ga at 2.01 Å (5 O), In at 2.04 Å (5 O), Ga at 2.08 Å (5 O), Ga at 2.18 Å (5 O)", "Bader_charge_e": -1.32, "electron's_potential_energy_over_the_mean_at_O_eV": 0.23}, "trapped_electrons": {"of_the_highest_filled_level": "In with 3 O has 30% (and gains 0.83 e), Ga with 4 O has 10% (and gains 0.27 e)", "closest_of_those_metals": "In–Ga at 2.75 Å, against 3.32 in the perfect film"}}, "search": "19 relaxations at neighbouring places, 20 NEBs and 18 saddles", "ionising": "It can give electrons to the conduction band. In r²SCAN the lowest such way found has its top 0.45 eV over the start. That is only an upper bound, and has no rate, since the band lies well over its true edge at this k-point. That way is lower than any hop that was found at this charge, so in r²SCAN it would probably ionise first.", "hops": [{"hop": "the vacancy moves", "saddles_on_the_way": 2, "film's_change": {"furthest_move": "O by 1.66 Å", "move_over_0.5_Å": "2 O and 1 Zn", "bonds_broken": "2 Ga–O and 1 Zn–O", "bonds_made": "2 In–O and 1 Zn–O"}, "saddle": {"its_unstable_mode_moves_most": "O", "moving_O's_metals": "Ga at 1.83 Å (4 O), Ga at 1.92 Å (4 O)", "atoms_within_3.5_Å_of_the_moving_O_xyz": "O 0.00 0.00 0.00; Ga -0.49 1.73 0.37; Ga 1.61 -0.83 -0.65; Ga -0.13 -0.24 -2.46; In 0.38 -0.19 2.68; O 1.08 -2.59 -0.23; O 2.82 0.04 0.51; O -1.88 1.50 1.57; O 1.10 2.68 0.38; O -1.36 -1.46 2.39; O -2.01 0.23 -2.59; In -2.88 -0.37 1.57; Ga 2.74 1.90 0.46", "imaginary_wavenumber_cm⁻¹": 331}, "end": {"trapped_electrons": {"of_the_highest_filled_level": "Ga with 3 O has 23% (and gains 0.69 e), Ga with 4 O has 17% (and gains 0.50 e)", "closest_of_those_metals": "Ga–Ga at 2.38 Å, against 3.05 in the perfect film"}, "metals_about_the_emptied_site": "Ga3"}, "end_over_the_start_eV": {"r²SCAN": 0.71, "HSE06": 0.81, "DD-PBE0": 0.82, "HISS": 0.84, "HSE06, relaxed": 0.83}, "barrier_eV": {"r²SCAN": 1.67, "HSE06": 2.01, "DD-PBE0": 2.16, "HISS": 2.5, "HSE06, relaxed": 2.03}, "barrier's_range_across_methods": {"eV": 0.83, "percent_of_their_mean": 40}, "repeats": [{"method": "Exact exchange with RPA correlation in our DFT code, on r²SCAN's orbitals, with a screening cutoff of 200 eV and at the same k-point and structures. The program warns of so coarse a mesh, but in one InGaZnO₄ cell a 2×2×2 one moved a level and two barriers by under 0.01 eV (about 1% of a barrier).", "barrier_eV": 2.16}], "zero-point_change_eV": -0.09, "rates": {"100 °C": {"prefactor_THz": 490.0, "log10_of_the_rate_per_second": {"DD-PBE0": -14.5, "HISS": -19.1, "HSE06, relaxed": -12.7}, "range_in_decades": 6.4}, "250 °C": {"prefactor_THz": 330.0, "log10_of_the_rate_per_second": {"DD-PBE0": -6.3, "HISS": -9.6, "HSE06, relaxed": -5.0}, "range_in_decades": 4.5}, "400 °C": {"prefactor_THz": 280.0, "log10_of_the_rate_per_second": {"DD-PBE0": -1.8, "HISS": -4.3, "HSE06, relaxed": -0.8}, "range_in_decades": 3.5}}, "notes": ["At the saddle, in r²SCAN and HSE06, the highest filled level lies over the conduction edge or within 0.3 eV of it, so in a larger cell the band may take its electrons.", "At the saddle, in HISS, two electrons are unpaired, though the structure was found without spin."]}]}], "note_on_the_runs": "A run of rough relaxations has up to four, with the time of all and the steps of the longest.", "run_times": ["rough r²SCAN relaxations of a search, in our DFT code, 7 runs (173 atoms): 50 to 438 s each on 8 vCPUs (AMD EPYC).", "rough r²SCAN bands, with their saddles and descents, in our DFT code, 37 runs (173 atoms): 103 to 4,511 s each on 8 vCPUs (AMD EPYC, Intel Xeon).", "a rough r²SCAN saddle and its descents, in our DFT code, 4 runs (173 atoms): 361 to 495 s each on 4 vCPUs (AMD EPYC 9755).", "r²SCAN saddle search and single point, in our DFT code, 5 runs (173 atoms): 336 to 978 s each on 8 vCPUs (AMD EPYC, AMD EPYC 9755, Intel Xeon).", "single points in HSE06, DD-PBE0, HISS, with the search for lower states, in our DFT code, 10 runs (173 atoms): 39 to 203 s each on one H100.", "HSE06 saddle search and single point, in our DFT code, 5 runs (173 atoms): 29 to 49 s each on one H100.", "r²SCAN relaxation and single point, in our DFT code, 6 runs (173 atoms): 167 to 978 s each on 8 vCPUs (AMD EPYC, AMD EPYC 9755, Intel Xeon).", "HSE06 relaxation and single point, in our DFT code, 5 runs (173 atoms): 22 to 27 s each on one H100.", "the whole cell's rough r²SCAN force constants, by finite differences, in our DFT code, 10 runs (173 atoms): 173 to 226 s each on one H100.", "single point with r²SCAN, then the RPA, in our DFT code, 4 runs (173 atoms): 95 to 103 s each on one H100.", "rough r²SCAN relaxations of a search, in our DFT code, 4 runs (173 atoms): 159 to 688 s each on 4 vCPUs (AMD EPYC).", "single points in r²SCAN, HSE06, DD-PBE0, HISS, with the search for lower states, in our DFT code, 5 runs (173 atoms): 40 to 55 s each on one H100."]}